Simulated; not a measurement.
{"series": "Single impacts of He on bare W(100), along the normal, aimed at point 6 of an evenly scattered sequence", "what_changes": "the impact's energy", "about": "These values are gathered from the members' own records, and the series may have further members that aren't given here. A pair of members is compared in the methods that have both. The methods disagree on it if two put it in opposite orders, each by more than any stated margin, and it's otherwise too close to tell if one is within that margin. Signs are counted likewise. A percentage is null where the mean size is within the margin. Agreement between methods doesn't show that they're right.", "quantities": [{"quantity": "the share of its energy that the projectile takes away, in %", "methods_and_checks": ["Each value is from one trajectory of a neutral atom into a slab at rest, by Born–Oppenheimer dynamics in VASP in the functional that is named. In r²SCAN this method passed our check against measured scattering and trapping of noble gases on Pt and W, which doesn't test damage or sputtering. The periodic cells are small, which can change what leaves and the damage. Such cells were tested against much larger ones with Ar, on a learned potential. Where either cell lost an atom off its top, both lost as many in about 70%. The counts of broken bonds differed by 28% of their mean. Bonds are judged by distance."], "members": [{"member": "8 eV", "note": "In r²SCAN: The He is reflected, and keeps 7.68 eV (96.0% of its energy). Nothing else leaves within 116 fs. No bond is left broken or new.", "r²SCAN": 96.0}, {"member": "15 eV", "note": "In r²SCAN: The He is reflected, and keeps 14.12 eV (94.1% of its energy). Nothing else leaves within 100 fs. No bond is left broken or new.", "r²SCAN": 94.1}, {"member": "25 eV", "note": "In r²SCAN: The He is reflected, and keeps 16.85 eV (67.4% of its energy). Nothing else leaves within 175 fs. Its own record lists a doubt.", "r²SCAN": 67.4}]}, {"quantity": "the projectile's greatest depth beneath the host's highest atom, in Å", "methods_and_checks": ["Each value is from one trajectory of a neutral atom into a slab at rest, by Born–Oppenheimer dynamics in VASP in the functional that is named. In r²SCAN this method passed our check against measured scattering and trapping of noble gases on Pt and W, which doesn't test damage or sputtering."], "members": [{"member": "8 eV", "r²SCAN": -0.89}, {"member": "15 eV", "r²SCAN": -0.54}, {"member": "25 eV", "note": "Its own record lists a doubt.", "r²SCAN": 0.79}]}, {"quantity": "the greatest kinetic energy of any of the slab's atoms, in eV", "methods_and_checks": ["Each value is from one trajectory of a neutral atom into a slab at rest, by Born–Oppenheimer dynamics in VASP in the functional that is named. In r²SCAN this method passed our check against measured scattering and trapping of noble gases on Pt and W, which doesn't test damage or sputtering."], "members": [{"member": "8 eV", "r²SCAN": 0.28}, {"member": "15 eV", "r²SCAN": 0.44}, {"member": "25 eV", "note": "Its own record lists a doubt.", "r²SCAN": 2.63}]}, {"quantity": "the potential energy at the step with the greatest force on the projectile, in eV", "methods_and_checks": ["Single points in VASP on structures from one r²SCAN trajectory for each member, counted from the slab at rest and the projectile far away. All the methods share those structures, and what an impact leaves is partly chance, so their agreement doesn't make a jump between members a trend. No such energy has been checked against a measurement."], "members": [{"member": "8 eV", "r²SCAN": 5.78, "r²SCAN+rVV10": 5.73, "PBEsol": 5.46, "RPBE": 6.08}, {"member": "15 eV", "r²SCAN": 9.34, "r²SCAN+rVV10": 9.3, "PBEsol": 8.94, "RPBE": 9.66}, {"member": "25 eV", "note": "Its own record lists a doubt.", "r²SCAN": 21.65, "r²SCAN+rVV10": 21.59, "PBEsol": 21.02, "RPBE": 22.17}], "agreement": {"margin": 0.2, "all methods": {"on_each_member's_sign": {"agree": 3, "disagree": 0}, "on_each_pair's_order": {"agree": 3, "disagree": 0}}, "r²SCAN+rVV10 against r²SCAN": {"on_each_member's_sign": {"agree": 3, "disagree": 0}, "on_each_pair's_order": {"agree": 3, "disagree": 0}, "mean_difference": -0.05, "mean_absolute_difference_as_percent_of_the_mean_size": 0.4, "mean_absolute_difference_in_changes_between_members_as_percent_of_their_mean_size": 0.1}, "PBEsol against r²SCAN": {"on_each_member's_sign": {"agree": 3, "disagree": 0}, "on_each_pair's_order": {"agree": 3, "disagree": 0}, "mean_difference": -0.45, "mean_absolute_difference_as_percent_of_the_mean_size": 3.7, "mean_absolute_difference_in_changes_between_members_as_percent_of_their_mean_size": 2.0}, "RPBE against r²SCAN": {"on_each_member's_sign": {"agree": 3, "disagree": 0}, "on_each_pair's_order": {"agree": 3, "disagree": 0}, "mean_difference": 0.38, "mean_absolute_difference_as_percent_of_the_mean_size": 3.1, "mean_absolute_difference_in_changes_between_members_as_percent_of_their_mean_size": 1.4}}}]}